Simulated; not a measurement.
{"material": "F-43m TaRuSb(110) on F-43m CdSe(110)", "family": "junctions of semiconductors and insulators", "design": {"substrate": "CdSe F-43m", "film": "TaRuSb", "fit": 1}, "method": "One abrupt interface between two stoichiometric slabs in vacuum, at 0 K, with the film strained to the substrate. Indices are on the axes of each space group's standard setting. Each crystal was relaxed beforehand in r²SCAN+rVV10 in VASP. The learned potential PET-MAD ranked its faces and endings, and with D3 chose the arrangement, and but for magnetic metals and some other magnets set the film's thinning and inner displacements and each slab's far face, which DFT holds as they are. r²SCAN+rVV10 in our DFT code (PAW, 480 eV, dipole correction) relaxed up to 6 Å on each side of the interface, and the same atoms of each slab alone, for up to three pairs of endings. The values are those of the pair with the highest work of separation less the cost of its two cuts, which is the potential's less what the bare slabs gain in DFT. Band edges are those of the unstrained bulk crystals in HSE06, plus any spin–orbit shift from r²SCAN in VASP, lined up by the atoms' potentials in each slab's middle, and followed to the interface along any field there.", "check_against_measurements": {"summary": "The valence offsets were compared with published measurements on 103 pairs, whatever face was measured, and the conduction offsets on 40, many of them derived from measured gaps. They were 0.91 and 0.93 eV off (root mean square). Half of the valence offsets were within 0.38 eV, but 19 missed by over 1 eV, and the worst by 3.9 eV. Sorted afterwards, those with a face that is said to be made neutral by a partly filled plane, or with a warning of a field, did no better than predicting no change, and those with a gap of over 6 eV were about 1.2 eV off. The work and the dipole are unchecked. About a fifth of the library was added after this comparison: most of its magnets, ordered alloys and semimetals, every crystal of over 24 atoms, and those with Pr, Nd or a noble gas.", "properties": {"valence offset": {"bar": "missed, with a mean error in a change of 0.92 eV, against a bar of 0.35 and 1.76 for predicting no change", "least_change_taken_as_resolved": "0.95 eV"}, "conduction offset": {"bar": "missed, with a mean error in a change of 0.70 eV, against a bar of 0.35 and 1.42 for predicting no change", "least_change_taken_as_resolved": "0.95 eV"}}}, "known_limit": "Our DFT code often warns that a k-mesh, which is shifted off Γ, lacks the crystal's symmetry. For 107 bulk crystals with that warning, the HSE06 gaps were within 0.1 eV of VASP's. Its effect on the slabs is untested.", "warnings": ["Nothing tests how far the two crystals would react in time, or whether this interface could be grown. Other faces, endings or oxygen contents can give very different values."], "caution": "Some of these results are doubtful; see the notes after them.", "substrate": {"formula": "CdSe", "space_group": "F-43m", "lattice_lengths_A": [6.111, 6.111, 6.111], "face": "(110)", "cells_in_the_ending": 1, "outer_planes_before_relaxing": "CdSe, CdSe at 2.2 Å", "on_the_relaxed_bare_face": "each element's outermost atom lies at a depth of 0.0 Å for Se and 0.7 Å for Cd", "hse06_gap_eV": 1.39, "r2scan_rvv10_gap_without_spin_orbit_coupling_eV": 1.01, "spin_orbit_coupling_included": true, "bare_ionisation_energy_eV": 6.18, "bare_electron_affinity_eV": 4.79}, "film": {"formula": "TaRuSb", "space_group": "F-43m", "lattice_lengths_A": [6.141, 6.141, 6.141], "face": "(110)", "cells_in_the_ending": 1, "outer_planes_before_relaxing": "TaRuSb, TaRuSb at 2.2 Å", "on_the_relaxed_bare_face": "each element's outermost atom lies at a depth of 0.0 Å for Sb, 0.4 Å for Ru and 0.4 Å for Ta", "note": "The lattice lengths are the unstrained crystal's, and the bare levels the strained film's.", "hse06_gap_eV": 1.25, "r2scan_rvv10_gap_without_spin_orbit_coupling_eV": 0.86, "spin_orbit_coupling_included": true, "bare_ionisation_energy_eV": 4.76, "bare_electron_affinity_eV": 3.51}, "fit": "1 cell of TaRuSb(110) on 1 of CdSe(110), with [1-10] along [1-10], in 26.4 Å² and 55 atoms; the film is strained by −0.5% and −0.5% in the plane and +0.5% along its normal", "values": {"valence_offset_eV": 1.46, "conduction_offset_eV": 1.32, "work_of_separation_J_per_m2": 1.65, "shortest_distance_across_A": 2.57, "interface_dipole_eV": 0.03, "alignment": "a broken gap (type III), with the lower conduction edge in CdSe and the higher valence edge in TaRuSb"}, "standard_errors": {"valence_offset_eV": 0.2, "conduction_offset_eV": 0.2, "interface_dipole_eV": 0.2}, "definitions": {"valence_offset_eV": "The film's valence edge less the substrate's.", "conduction_offset_eV": "The film's conduction edge less the substrate's.", "work_of_separation_J_per_m2": "The energy to part the interface into two relaxed slabs, with the film still strained.", "shortest_distance_across_A": "The shortest distance between an atom of the substrate and one of the film.", "interface_dipole_eV": "How far joining raises the film's levels against the substrate's, from where a common vacuum level puts them.", "standard_errors": "Rough allowances for tied endings, a field in a slab, charge in r²SCAN's bands or a semimetal's gap on the k-mesh. They aren't statistical, and leave out the method's own error."}, "search": ["the learned potential PET-MAD, with D3's dispersion, relaxed 32 placings, and has a work of separation of 1.76 J/m² for this one", "CdSe ends, before relaxing and in one cell of its face, in CdSe, CdSe at 2.2 Å", "TaRuSb ends, before relaxing and in one cell of its face, in TaRuSb, TaRuSb at 2.2 Å"], "other_endings": [], "bonding": "shortest distance across 2.57 Å (Ru–Se, the film's atom first); contacts within 1.17 times their covalent radii and 0.7 Å of both atoms' shortest: Ru–Se 3.8 per nm² at 2.57 Å, Sb–Cd 3.8 per nm² at 2.77 Å, Ta–Se 7.6 per nm² at 2.84–3.14 Å, Ta–Cd 3.8 per nm² at 2.93 Å", "structure": {"cell_A": [[4.321, 0.0, 0.0], [0.0, 6.111, 0.0], [0.0, 0.0, 60.48]], "symbols": "Cd Se Cd Se Cd Se Cd Se Cd Se Cd Se Cd Se Cd Se Cd Se Cd Se Cd Se Ta Ru Sb Ta Ru Sb Ta Ru Sb Ta Ru Sb Ta Ru Sb Ta Ru Sb Ta Ru Sb Ta Ru Sb Ta Ru Sb Ta Ru Sb Ta Ru Sb", "substrate_atoms": 22, "positions_from_the_learned_potential_A": [[0.0, 0.48, 8.0], [2.17, 1.69, 7.27], [2.17, 3.07, 9.5], [0.0, 4.6, 9.67], [0.01, 0.04, 11.82], [2.16, 1.57, 11.73], [2.16, 3.06, 13.93], [0.0, 4.58, 13.93], [0.0, 0.0, 16.09], [2.16, 1.53, 16.09], [2.16, 3.06, 18.25], [0.0, 4.58, 18.25], [0.0, 0.0, 20.41], [2.16, 1.53, 20.41], [2.16, 3.06, 22.57], [0.0, 4.58, 22.57], [0.0, 0.08, 24.62], [2.16, 1.58, 24.8], [2.14, 3.08, 26.97], [4.31, 4.58, 26.77], [4.25, 5.98, 28.88], [2.24, 1.68, 29.25], [0.35, 1.51, 52.91], [2.51, 3.0, 52.91], [0.35, 4.68, 53.21], [2.51, 4.56, 50.93], [0.35, 0.02, 50.85], [2.51, 1.5, 50.8], [0.35, 1.52, 48.66], [2.51, 3.04, 48.67], [0.35, 4.58, 48.7], [2.51, 4.57, 46.51], [0.35, 6.1, 46.51], [2.51, 1.52, 46.51], [0.35, 1.52, 44.33], [2.51, 3.04, 44.33], [0.35, 4.58, 44.33], [2.51, 4.57, 42.15], [0.35, 6.1, 42.15], [2.51, 1.52, 42.15], [0.35, 1.52, 39.97], [2.51, 3.04, 39.96], [0.35, 4.58, 39.96], [2.51, 4.57, 37.78], [0.35, 6.1, 37.78], [2.51, 1.52, 37.78], [0.35, 1.52, 35.62], [2.51, 3.05, 35.63], [0.35, 4.59, 35.59], [2.51, 4.57, 33.44], [0.35, 0.01, 33.43], [2.5, 1.5, 33.48], [0.33, 1.52, 31.27], [2.5, 3.0, 31.4], [0.34, 4.58, 31.27]], "relaxed_positions_A": [[0.0, 0.48, 8.0], [2.17, 1.69, 7.27], [2.17, 3.07, 9.5], [0.0, 4.6, 9.67], [0.01, 0.04, 11.82], [2.16, 1.57, 11.73], [2.16, 3.06, 13.93], [0.0, 4.58, 13.93], [0.0, 0.0, 16.09], [2.16, 1.53, 16.09], [2.16, 3.06, 18.25], [0.0, 4.58, 18.25], [0.0, 0.0, 20.41], [2.16, 1.53, 20.41], [2.16, 3.06, 22.57], [0.0, 4.58, 22.57], [-0.0, 0.07, 24.66], [2.16, 1.57, 24.76], [2.16, 3.05, 26.99], [4.32, 4.57, 26.76], [4.3, 5.94, 28.91], [2.27, 1.66, 29.24], [0.33, 1.54, 52.96], [2.5, 3.02, 52.95], [0.33, 4.7, 53.26], [2.5, 4.58, 50.98], [0.33, 0.05, 50.9], [2.49, 1.53, 50.85], [0.33, 1.55, 48.71], [2.49, 3.06, 48.72], [0.33, 4.6, 48.75], [2.49, 4.59, 46.56], [0.33, 6.12, 46.56], [2.49, 1.55, 46.56], [0.33, 1.54, 44.38], [2.49, 3.06, 44.38], [0.33, 4.6, 44.38], [2.49, 4.59, 42.2], [0.33, 6.12, 42.2], [2.49, 1.55, 42.19], [0.33, 1.54, 40.02], [2.49, 3.06, 40.01], [0.33, 4.6, 40.01], [2.49, 4.59, 37.83], [0.33, 6.12, 37.83], [2.49, 1.55, 37.83], [0.33, 1.54, 35.66], [2.49, 3.07, 35.66], [0.33, 4.61, 35.64], [2.5, 4.57, 33.45], [0.33, 0.02, 33.45], [2.49, 1.51, 33.52], [0.32, 1.52, 31.29], [2.5, 2.99, 31.43], [0.34, 4.57, 31.29]], "largest_force_eV_per_A": 0.016}, "notes_on_the_results": {"warnings": ["Alone, the slab of TaRuSb has states deep in its gap, as a face that isn't fully reconstructed does. Its bare levels, the dipole and the work may therefore be far from a real surface's, and so may the line-up where the crystals hardly bond.", "In r²SCAN's narrower gaps the two crystals' bands overlap, so charge that passes between them may make the offsets too small."]}, "run_times": ["structure search with the learned potential PET-MAD and D3 (55 atoms): 108 s on 16 vCPUs (AMD EPYC).", "r²SCAN+rVV10 potentials and edges of a bulk crystal in our DFT code, 2 runs (2 to 3 atoms): 5 to 6 s each on 16 vCPUs (AMD EPYC, Intel Xeon).", "HSE06 band edges of a bulk crystal in our DFT code, 2 runs (2 to 3 atoms): 8 to 11 s each on 16 vCPUs (AMD EPYC, Intel Xeon).", "r²SCAN+rVV10 relaxation of a slab in our DFT code, 3 runs (22 to 55 atoms): 31 to 178 s each on 16 vCPUs (AMD EPYC).", "r²SCAN+rVV10 single point of a slab in our DFT code, 3 runs (22 to 55 atoms): 18 to 193 s each on 16 vCPUs (AMD EPYC)."]}